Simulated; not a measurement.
{"subject": "Diffusion of Al along the Σ7 (111) twist boundary of Cu (fcc)", "series": ["Solutes and the host's own atoms diffusing along the Σ7 (111) twist boundary of Cu (fcc), in which the moving element changes", "Diffusion of Al along grain boundaries of Cu (fcc), in which the boundary changes", "Diffusion of Al along the Σ7 (111) twist boundary of metals, in which the host changes"], "method": "Plane-wave PAW r²SCAN, at a cutoff of 450 eV, with no spin–orbit coupling, zero-point energy, tunnelling or entropy. The periodic cell has 273 sites and one defect, 11.6 Å from its images. Its size is fixed, as are the atoms at its second boundary, 14.6 Å away on one side and 12.5 Å on the other side. The perfect crystal's cell has 108 sites, and meshes that are about as dense. A learned potential proposed the defect's forms and the hops between them, some of several atoms at once, within about 4.5 Å of the boundary. An optimiser of ours then relaxed on r²SCAN's forces the forms that might be lowest, and the forms and saddles of the lowest routes, aiming at 0.03 eV/Å, on 4 k-points and with a Gaussian smearing of 0.25 eV. Those runs had no spin. It passed by those of the host's hops that the potential, corrected by the case's DFT results, put about 0.3 eV or more under their route's top. Hops in which atoms pass from site to site in a ring round the cell were left out. Each relaxed hop was traced from end to end, in steps that move no atom by more than about 1 Å, so a short one may have no points but its ends and its top. No frequencies were calculated. Each energy is a single point on 20 k-points, with a search for lower electronic states, extrapolated from a smearing of 0.15 eV. There the program solves a few k-points and interpolates to the rest, and the search's trials take a coarser mesh. The other methods are such single points on r²SCAN's deciding structures, on 20 k-points, scaled to their own volume of Cu: PBEsol (360 eV, lengths × 0.9964) and RPBE (360 eV, lengths × 1.0269). Lengths, charges and moments are r²SCAN's. A route is a chain of hops that carries Al on without end, at least partly along the named direction, and its migration barrier is its highest point over that defect's lowest form. A guest and its vacancy or extra atom travel together, within about half the cell's width, so routes on which they part are left out. Each activation energy counts from the lowest state in its own cell, so where the boundary binds the mover it can have a higher one than the crystal and still carry more. An activation energy adds the cost of forming that defect from the lowest state of Al in the same cell, with the host's atoms taken from or given to the perfect crystal.", "known_errors": "In random cases without a gap, a second search, twice as hard and on another potential, changed the easiest direction's value by 0.03 eV on average (2% of the mean value), and by over 0.1 eV in 4 of 32, and the other direction's by 0.02 eV on average (1% of the mean value), and by over 0.1 eV in 3 of 32. In tests, mostly of metals' grain boundaries, a new search in a cell of about twice the area changed the easiest direction's value by 0.15 eV on average (8% of the mean value), and by over 0.1 eV in 7 of 12, and the other direction's by 0.13 eV on average (6% of the mean value), and by over 0.1 eV in 3 of 11. One ordered boundary or interface at 0 K isn't a real one, which is more disordered and has many routes.", "lab_check": "This sort missed its lab check, of activation energies in metals. Differences between guests in one metal were off by 0.41 eV, or 148% of their measured size. Differences between metals' self-diffusion were off by 0.50 eV, or 54% of their measured size. Most guests' measurements are of the triple product, which includes segregation, and were compared with the route's top over the guest in the perfect crystal. The median of three of our higher-energy boundaries stood for a polycrystal. Each was taken in its easiest direction, though a real polycrystal needs the harder ones too.", "clean_boundary": {"method": "r²SCAN", "crystal": "fcc", "sigma": 7, "disorientation_deg": 38.21, "energy_J_m2": 0.41, "excess_volume_A": 0.11, "work_of_separation_J_m2": 2.73, "roomiest_hole_radius_A": 1.83, "roomiest_hole_radius_in_the_bulk_A": 1.79, "repeat_in_coincidence_cells": 1, "found_by": "A search of 3,445 trials on interatomic potentials, ranked by the learned PET-MAD, varied the grains' slide, the boundary's number of atoms and its repeat, at the crystal's composition. r²SCAN relaxed the lowest candidates, and this is the lowest of those that ended soundly, or the simplest that ties with it. Another form lies within 3% of its energy."}, "doubts": ["Some of these results are doubtful; see the notes after them."], "in_the_perfect_crystal": [{"defect": "Al on a site", "searched": {"PET-MAD": {"starts": 5, "forms": 1}, "r²SCAN": {"forms": 1}}, "forms": [{"form": "A", "Al": {"neighbours_A": {"Cu": [2.54, 2.54, 2.54, 2.54, 2.54, 2.54, 2.54, 2.55, 2.55, 2.55, 2.55, 2.55]}, "next_atom_beyond_those_A": 3.58, "Voronoi_volume_A3": 11.7, "from_the_nearest_Cu_site_A": 0.0, "Bader_charge_e": 1.75}, "over_the_lowest_form_eV": {"r²SCAN": 0.0}}], "lowest_form_over_the_lowest_state_of_Al_here_eV": {"r²SCAN": 0.0, "PBEsol": 0.0, "RPBE": 0.0}}, {"defect": "Al in place of Cu, with one Cu vacancy", "searched": {"PET-MAD": {"starts": 20, "forms": 8, "paths": 22}, "r²SCAN": {"forms": 8, "paths": 2, "further_tops_looked_at": 5}}, "forms": [{"form": "A", "Al": {"neighbours_A": {"Cu": [2.51, 2.51, 2.51, 2.51, 2.53, 2.53, 2.57, 2.57, 2.57, 2.57, 2.6]}, "next_atom_beyond_those_A": 3.49, "Voronoi_volume_A3": 12.6, "from_the_nearest_Cu_site_A": 0.07, "Bader_charge_e": 1.7}, "emptiest_Cu_site_before_it_was_emptied": {"neighbours_A": {"Cu": [2.53, 2.53, 2.53, 2.53, 2.53, 2.53, 2.53, 2.53, 2.53, 2.53, 2.53, 2.53]}, "next_atom_beyond_those_A": 3.58, "Voronoi_volume_A3": 11.4}, "nearest_atom_to_that_site_now_A": 2.46, "Al_to_that_A": 2.46, "over_the_lowest_form_eV": {"r²SCAN": 0.0}}, {"form": "B", "Al": {"neighbours_A": {"Cu": [2.54, 2.54, 2.54, 2.54, 2.54, 2.54, 2.54, 2.54, 2.55, 2.55, 2.55, 2.55]}, "next_atom_beyond_those_A": 3.58, "Voronoi_volume_A3": 11.6, "from_the_nearest_Cu_site_A": 0.02, "Bader_charge_e": 1.76}, "emptiest_Cu_site_before_it_was_emptied": {"neighbours_A": {"Cu": [2.53, 2.53, 2.53, 2.53, 2.53, 2.53, 2.53, 2.53, 2.53, 2.53, 2.53, 2.53]}, "next_atom_beyond_those_A": 3.58, "Voronoi_volume_A3": 11.4}, "nearest_atom_to_that_site_now_A": 2.49, "Al_to_that_A": 3.56, "over_the_lowest_form_eV": {"r²SCAN": 0.02}}], "lowest_form_over_the_lowest_state_of_Al_here_eV": {"r²SCAN": 1.13, "PBEsol": 1.2, "RPBE": 0.98}, "main_hops": [{"hop": 1, "between_forms": ["A", "A"], "atoms_that_move_A": [["Al", 2.38]], "Al_at_the_top": {"neighbours_A": {"Cu": [2.35, 2.35, 2.35, 2.35, 2.73, 2.73, 2.73, 2.73]}, "next_atom_beyond_those_A": 3.31, "Voronoi_volume_A3": 14.5, "Bader_charge_e": 1.72}, "top_over_its_two_ends_eV": {"r²SCAN": [0.68, 0.68]}, "top_over_the_lowest_form_eV": {"r²SCAN": 0.68}}, {"hop": 2, "between_forms": ["A", "B"], "atoms_that_move_A": [["Cu", 2.46]], "Cu_at_the_top": {"neighbours_A": {"Cu": [2.33, 2.34, 2.35, 2.35, 2.7, 2.72, 2.74], "Al": [2.7]}, "next_atom_beyond_those_A": 3.3, "Voronoi_volume_A3": 14.4, "Bader_charge_e": 0.02}, "top_over_its_two_ends_eV": {"r²SCAN": [0.76, 0.74]}, "top_over_the_lowest_form_eV": {"r²SCAN": 0.76}}], "lowest_route_in_any_direction": {"hops_in_a_repeat": 7, "repeat_A": 2.53, "highest_hop": 2, "migration_barrier_eV": {"r²SCAN": 0.76, "PBEsol": 0.78, "RPBE": 0.65}}}, {"defect": "Al as an interstitial, or on a site beside an interstitial Cu atom", "not_calculated": "The learned potential put this defect's forms, and any routes that it found, over 1 eV above another's."}], "at_the_boundary": [{"defect": "Al on a site", "searched": {"PET-MAD": {"starts": 44, "forms": 28}, "r²SCAN": {"forms": 28}}, "forms": [{"form": "A", "Al": {"height_A": 1.05, "neighbours_A": {"Cu": [2.48, 2.48, 2.51, 2.51, 2.52, 2.56, 2.57, 2.57, 2.58, 2.6, 2.6, 2.85]}, "next_atom_beyond_those_A": 3.28, "Voronoi_volume_A3": 11.9, "from_the_nearest_Cu_site_A": 0.02, "Bader_charge_e": 1.71}, "over_the_lowest_form_eV": {"r²SCAN": 0.0}}, {"form": "B", "Al": {"height_A": 1.08, "neighbours_A": {"Cu": [2.38, 2.47, 2.52, 2.52, 2.55, 2.56, 2.56, 2.58, 2.59, 2.62, 2.84, 2.95]}, "next_atom_beyond_those_A": 3.32, "Voronoi_volume_A3": 12.1, "from_the_nearest_Cu_site_A": 0.05, "Bader_charge_e": 1.67}, "over_the_lowest_form_eV": {"r²SCAN": 0.05}}, {"form": "C", "Al": {"height_A": 3.13, "neighbours_A": {"Cu": [2.51, 2.53, 2.54, 2.54, 2.54, 2.55, 2.55, 2.56, 2.56, 2.56, 2.57, 2.57]}, "next_atom_beyond_those_A": 3.49, "Voronoi_volume_A3": 11.7, "from_the_nearest_Cu_site_A": 0.02, "Bader_charge_e": 1.74}, "over_the_lowest_form_eV": {"r²SCAN": 0.07}}], "lowest_form_over_the_lowest_state_of_Al_here_eV": {"r²SCAN": 0.0, "PBEsol": 0.0, "RPBE": 0.0}}, {"defect": "Al in place of Cu, with one Cu vacancy", "searched": {"PET-MAD": {"starts": 326, "forms": 297, "paths": 523}, "r²SCAN": {"forms": 38, "paths": 34, "further_tops_looked_at": 22}}, "forms": [{"form": "A", "Al": {"height_A": 0.02, "neighbours_A": {"Cu": [2.64, 2.65, 2.67, 2.69, 2.71, 2.71, 2.74, 2.76, 2.76, 2.78, 2.79, 2.82]}, "next_atom_beyond_those_A": 3.36, "Voronoi_volume_A3": 15.1, "from_the_nearest_Cu_site_A": 1.15, "Bader_charge_e": 1.29}, "emptiest_Cu_site_before_it_was_emptied": {"height_A": 1.14, "neighbours_A": {"Cu": [2.35, 2.48, 2.48, 2.49, 2.5, 2.53, 2.54, 2.55, 2.57, 2.58]}, "next_atom_beyond_those_A": 2.98, "Voronoi_volume_A3": 11.9}, "nearest_atom_to_that_site_now_A": 1.2, "Al_to_that_A": 1.2, "over_the_lowest_form_eV": {"r²SCAN": 0.0}}, {"form": "B", "Al": {"height_A": 0.02, "neighbours_A": {"Cu": [2.62, 2.62, 2.64, 2.68, 2.69, 2.72, 2.74, 2.79, 2.79, 2.8, 2.81, 2.84]}, "next_atom_beyond_those_A": 3.36, "Voronoi_volume_A3": 15.1, "from_the_nearest_Cu_site_A": 1.15, "Bader_charge_e": 1.31}, "emptiest_Cu_site_before_it_was_emptied": {"height_A": 1.12, "neighbours_A": {"Cu": [2.35, 2.46, 2.48, 2.5, 2.5, 2.54, 2.54, 2.54, 2.57, 2.59]}, "next_atom_beyond_those_A": 2.89, "Voronoi_volume_A3": 11.8}, "nearest_atom_to_that_site_now_A": 1.2, "Al_to_that_A": 1.2, "over_the_lowest_form_eV": {"r²SCAN": 0.06}}, {"form": "C", "Al": {"height_A": 0.03, "neighbours_A": {"Cu": [2.6, 2.62, 2.64, 2.66, 2.69, 2.73, 2.76, 2.77, 2.77, 2.81, 2.82, 2.86]}, "next_atom_beyond_those_A": 3.36, "Voronoi_volume_A3": 15.1, "from_the_nearest_Cu_site_A": 1.14, "Bader_charge_e": 1.32}, "emptiest_Cu_site_before_it_was_emptied": {"height_A": 1.11, "neighbours_A": {"Cu": [2.35, 2.47, 2.47, 2.49, 2.5, 2.54, 2.54, 2.55, 2.57, 2.59, 2.84]}, "next_atom_beyond_those_A": 3.13, "Voronoi_volume_A3": 11.8}, "nearest_atom_to_that_site_now_A": 1.21, "Al_to_that_A": 1.21, "over_the_lowest_form_eV": {"r²SCAN": 0.07}}, {"form": "D", "Al": {"height_A": 1.02, "neighbours_A": {"Cu": [2.41, 2.49, 2.51, 2.52, 2.52, 2.59, 2.59, 2.61, 2.62, 2.68, 2.7, 2.84]}, "next_atom_beyond_those_A": 3.53, "Voronoi_volume_A3": 12.3, "from_the_nearest_Cu_site_A": 0.17, "Bader_charge_e": 1.67}, "emptiest_Cu_site_before_it_was_emptied": {"height_A": 1.14, "neighbours_A": {"Cu": [2.35, 2.48, 2.48, 2.49, 2.5, 2.53, 2.54, 2.55, 2.57, 2.58]}, "next_atom_beyond_those_A": 2.98, "Voronoi_volume_A3": 11.9}, "nearest_atom_to_that_site_now_A": 1.27, "Al_to_that_A": 2.31, "host_atoms_well_off_their_sites": 1, "over_the_lowest_form_eV": {"r²SCAN": 0.16}}, {"form": "E", "Al": {"height_A": 1.09, "neighbours_A": {"Cu": [2.38, 2.47, 2.5, 2.51, 2.51, 2.51, 2.57, 2.6, 2.61, 2.67, 2.68, 3.05]}, "next_atom_beyond_those_A": 3.49, "Voronoi_volume_A3": 12.0, "from_the_nearest_Cu_site_A": 0.16, "Bader_charge_e": 1.67}, "emptiest_Cu_site_before_it_was_emptied": {"height_A": 1.12, "neighbours_A": {"Cu": [2.35, 2.47, 2.48, 2.49, 2.5, 2.54, 2.54, 2.55, 2.57, 2.58, 2.85]}, "next_atom_beyond_those_A": 3.15, "Voronoi_volume_A3": 11.8}, "nearest_atom_to_that_site_now_A": 1.34, "Al_to_that_A": 2.67, "host_atoms_well_off_their_sites": 1, "over_the_lowest_form_eV": {"r²SCAN": 0.27}}, {"form": "F", "Al": {"height_A": 1.06, "neighbours_A": {"Cu": [2.38, 2.47, 2.51, 2.53, 2.53, 2.55, 2.56, 2.57, 2.6, 2.61, 2.67, 2.92]}, "next_atom_beyond_those_A": 3.52, "Voronoi_volume_A3": 11.9, "from_the_nearest_Cu_site_A": 0.19, "Bader_charge_e": 1.69}, "emptiest_Cu_site_before_it_was_emptied": {"height_A": 1.06, "neighbours_A": {"Cu": [2.46, 2.46, 2.49, 2.49, 2.51, 2.54, 2.55, 2.55, 2.56, 2.57, 2.58, 2.87]}, "next_atom_beyond_those_A": 3.29, "Voronoi_volume_A3": 11.7}, "nearest_atom_to_that_site_now_A": 2.13, "Al_to_that_A": 3.24, "over_the_lowest_form_eV": {"r²SCAN": 0.58}}, {"form": "G", "Al": {"height_A": 1.07, "neighbours_A": {"Cu": [2.37, 2.47, 2.51, 2.52, 2.54, 2.56, 2.56, 2.56, 2.58, 2.61, 2.9]}, "next_atom_beyond_those_A": 3.23, "Voronoi_volume_A3": 12.3, "from_the_nearest_Cu_site_A": 0.05, "Bader_charge_e": 1.64}, "emptiest_Cu_site_before_it_was_emptied": {"height_A": 1.06, "neighbours_A": {"Cu": [2.46, 2.46, 2.49, 2.49, 2.51, 2.54, 2.55, 2.55, 2.56, 2.57, 2.58, 2.87]}, "next_atom_beyond_those_A": 3.29, "Voronoi_volume_A3": 11.7}, "nearest_atom_to_that_site_now_A": 2.3, "Al_to_that_A": 2.85, "over_the_lowest_form_eV": {"r²SCAN": 0.62}}, {"form": "H", "Al": {"height_A": 1.06, "neighbours_A": {"Cu": [2.43, 2.47, 2.5, 2.51, 2.55, 2.55, 2.56, 2.57, 2.58, 2.59, 2.81]}, "next_atom_beyond_those_A": 3.35, "Voronoi_volume_A3": 12.4, "from_the_nearest_Cu_site_A": 0.01, "Bader_charge_e": 1.66}, "emptiest_Cu_site_before_it_was_emptied": {"height_A": 1.05, "neighbours_A": {"Cu": [2.47, 2.5, 2.5, 2.51, 2.55, 2.55, 2.56, 2.56, 2.56, 2.56, 2.57, 2.59]}, "next_atom_beyond_those_A": 3.61, "Voronoi_volume_A3": 11.6}, "nearest_atom_to_that_site_now_A": 2.38, "Al_to_that_A": 2.57, "over_the_lowest_form_eV": {"r²SCAN": 0.63}}], "lowest_form_over_the_lowest_state_of_Al_here_eV": {"r²SCAN": 0.56, "PBEsol": 0.55, "RPBE": 0.54}, "main_hops": [{"hop": 1, "between_forms": ["one that isn't listed", "one that isn't listed"], "atoms_that_move_A": [["Cu", 2.36], ["Cu", 1.02]], "Cu_at_the_top": {"height_A": 1.04, "neighbours_A": {"Cu": [2.3, 2.38, 2.43, 2.54, 2.56, 2.64, 2.77], "Al": [2.42]}, "next_atom_beyond_those_A": 3.11, "Voronoi_volume_A3": 14.0, "Bader_charge_e": -0.2}, "top_over_the_lowest_form_eV": {"r²SCAN": 0.86}}, {"hop": 2, "between_forms": ["one that isn't listed", "one that isn't listed"], "atoms_that_move_A": [["Cu", 2.63], ["Cu", 1.39]], "Cu_at_the_top": {"height_A": 1.05, "neighbours_A": {"Cu": [2.34, 2.36, 2.38, 2.4, 2.56, 2.66, 2.78], "Al": [2.62]}, "next_atom_beyond_those_A": 3.09, "Voronoi_volume_A3": 14.0, "Bader_charge_e": -0.05}, "top_over_the_lowest_form_eV": {"r²SCAN": 0.87}}, {"hop": 3, "between_forms": ["G", "E"], "atoms_that_move_A": [["Cu", 2.08], ["Cu", 1.3]], "Cu_at_the_top": {"height_A": 1.05, "neighbours_A": {"Cu": [2.35, 2.35, 2.39, 2.43, 2.51, 2.71, 2.76], "Al": [2.62]}, "next_atom_beyond_those_A": 3.23, "Voronoi_volume_A3": 14.1, "Bader_charge_e": -0.05}, "top_over_its_two_ends_eV": {"r²SCAN": [0.26, 0.61]}, "top_over_the_lowest_form_eV": {"r²SCAN": 0.87}}, {"hop": 4, "between_forms": ["F", "A"], "atoms_that_move_A": [["Cu", 2.65], ["Al", 1.17]], "Al_at_the_top": {"height_A": 1.0, "neighbours_A": {"Cu": [2.38, 2.49, 2.51, 2.54, 2.55, 2.56, 2.56, 2.61, 2.63, 2.64]}, "next_atom_beyond_those_A": 2.95, "Voronoi_volume_A3": 12.5, "Bader_charge_e": 1.65}, "top_over_its_two_ends_eV": {"r²SCAN": [0.3, 0.88]}, "top_over_the_lowest_form_eV": {"r²SCAN": 0.88}}, {"hop": 5, "between_forms": ["one that isn't listed", "one that isn't listed"], "atoms_that_move_A": [["Cu", 2.61]], "Cu_at_the_top": {"height_A": 0.01, "neighbours_A": {"Cu": [2.5, 2.52, 2.62, 2.65, 2.75, 2.77, 2.78, 2.87, 2.92, 2.92, 3.03], "Al": [2.5]}, "next_atom_beyond_those_A": 3.29, "Voronoi_volume_A3": 14.9, "Bader_charge_e": -0.03}, "top_over_the_lowest_form_eV": {"r²SCAN": 0.89}}, {"hop": 6, "between_forms": ["H", "D"], "atoms_that_move_A": [["Cu", 2.36], ["Cu", 1.07]], "Cu_at_the_top": {"height_A": 1.03, "neighbours_A": {"Al": [2.34], "Cu": [2.37, 2.39, 2.43, 2.54, 2.55, 2.68, 2.82]}, "next_atom_beyond_those_A": 3.18, "Voronoi_volume_A3": 14.1, "Bader_charge_e": -0.22}, "top_over_its_two_ends_eV": {"r²SCAN": [0.26, 0.73]}, "top_over_the_lowest_form_eV": {"r²SCAN": 0.89}}, {"hop": 7, "between_forms": ["one that isn't listed", "H"], "atoms_that_move_A": [["Cu", 2.25], ["Cu", 0.94]], "Cu_at_the_top": {"height_A": 1.03, "neighbours_A": {"Cu": [2.3, 2.38, 2.47, 2.51, 2.53, 2.66, 2.77], "Al": [2.42]}, "next_atom_beyond_those_A": 3.14, "Voronoi_volume_A3": 14.1, "Bader_charge_e": -0.2}, "top_over_the_lowest_form_eV": {"r²SCAN": 0.9}}], "lowest_route_along_[3-2-1]": {"hops_in_a_repeat": 13, "repeat_A": {"[3-2-1]": 6.69, "[14-5]": 0.0}, "highest_hop": 5, "migration_barrier_eV": {"r²SCAN": 0.89, "PBEsol": 0.97, "RPBE": 0.71}}, "lowest_route_along_[14-5]": {"hops_in_a_repeat": 28, "repeat_A": {"[3-2-1]": 3.35, "[14-5]": 5.79}, "highest_hop": 7, "migration_barrier_eV": {"r²SCAN": 0.9, "PBEsol": 0.99, "RPBE": 0.71}}}, {"defect": "Al as an interstitial, or on a site beside an interstitial Cu atom", "not_calculated": "The learned potential put this defect's forms, and any routes that it found, over 1 eV above another's."}], "result": {"in the perfect crystal": {"carried_in_r²SCAN_by": "Al in place of Cu, with one Cu vacancy", "activation_energy_eV": {"r²SCAN": 1.88, "PBEsol": 1.98, "RPBE": 1.63}}, "along [3-2-1]": {"carried_in_r²SCAN_by": "Al in place of Cu, with one Cu vacancy", "activation_energy_eV": {"r²SCAN": 1.45, "PBEsol": 1.52, "RPBE": 1.24}}, "along [14-5]": {"carried_in_r²SCAN_by": "Al in place of Cu, with one Cu vacancy", "activation_energy_eV": {"r²SCAN": 1.46, "PBEsol": 1.54, "RPBE": 1.24}}, "segregation_energy_eV_negative_if_bound": {"r²SCAN": -0.07, "PBEsol": -0.08, "RPBE": -0.05}, "easiest_top_over_the_lowest_state_in_the_perfect_crystal_eV": {"r²SCAN": 1.37, "PBEsol": 1.44, "RPBE": 1.2}, "easiest_direction_less_the_perfect_crystal_eV": {"r²SCAN": -0.43, "PBEsol": -0.46, "RPBE": -0.39}, "agreement": "The methods agree on the sign. In r²SCAN, PBEsol and RPBE the activation energy is lower along the boundary. They span 0.07 eV, or 15% of the largest.", "with_the_segregation_energy_counted": {"about": "That difference plus the segregation energy is the change in the activation energy of the flux of Al, while it's dilute and in equilibrium with the perfect crystal. A strongly bound one soon fills its sites, and then gains less.", "easiest_direction_less_the_perfect_crystal_eV": {"r²SCAN": -0.51, "PBEsol": -0.54, "RPBE": -0.44}, "agreement": "The methods agree on the sign. In r²SCAN, PBEsol and RPBE that flux has a lower activation energy along the boundary. They span 0.10 eV, or 19% of the largest."}, "log10_rates": {"about": "The common logarithm of (kT/h) exp(−E/kT), per second, with that activation energy as E. The prefactor is assumed, and entropies and correlation are left out, so it may be off by a few powers of ten.", "at_100_C": {"easiest direction": {"r²SCAN": -6.7, "PBEsol": -7.6, "RPBE": -3.9, "spread": 3.7}, "perfect crystal": {"r²SCAN": -12.5, "PBEsol": -13.9, "RPBE": -9.1, "spread": 4.8}}, "at_400_C": {"easiest direction": {"r²SCAN": 2.3, "PBEsol": 1.8, "RPBE": 3.9, "spread": 2.1}, "perfect crystal": {"r²SCAN": -0.9, "PBEsol": -1.7, "RPBE": 0.9, "spread": 2.6}}}}, "structures": {"of": "Al in place of Cu, with one Cu vacancy, at the boundary, relaxed in r²SCAN", "cell_A": [[10.0342, 5.7932, 0.0], [-10.0342, 5.7932, 0.0], [0.9193, 1.8469, 27.0566]], "boundary_at_z_A": 13.53, "symbols": "Cu Cu Cu Cu Cu Cu Cu Cu Cu Cu Cu Cu Cu Cu Cu Cu Cu Cu Cu Cu Cu Cu Cu Cu Cu Cu Cu Cu Cu Cu Cu Cu Cu Cu Cu Cu Cu Cu Cu Cu Cu Cu Cu Cu Cu Cu Cu Cu Cu Cu Cu Cu Cu Cu Cu Cu Cu Cu Cu Cu Cu Cu Cu Cu Cu Cu Cu Cu Cu Cu Cu Cu Cu Cu Cu Cu Cu Cu Cu Cu Cu Cu Cu Cu Cu Cu Cu Cu Cu Cu Cu Cu Cu Cu Cu Cu Cu Cu Cu Cu Cu Cu Cu Cu Cu Cu Cu Cu Cu Cu Cu Cu Cu Cu Cu Cu Cu Cu Cu Cu Cu Cu Cu Cu Cu Cu Cu Cu Cu Cu Cu Cu Cu Cu Cu Cu Cu Cu Cu Cu Cu Cu Cu Cu Cu Cu Cu Cu Cu Cu Cu Cu Cu Cu Cu Cu Cu Cu Cu Cu Cu Cu Cu Cu Cu Cu Cu Cu Cu Cu Cu Cu Cu Cu Cu Cu Cu Cu Cu Cu Cu Cu Cu Cu Cu Cu Cu Cu Cu Cu Cu Cu Cu Cu Cu Cu Cu Cu Cu Cu Cu Cu Cu Cu Cu Cu Cu Cu Cu Cu Cu Cu Cu Cu Cu Cu Cu Cu Cu Cu Cu Cu Cu Cu Cu Cu Cu Cu Cu Cu Cu Cu Cu Cu Cu Cu Cu Cu Cu Cu Cu Cu Cu Cu Cu Cu Cu Cu Cu Cu Cu Cu Cu Cu Cu Cu Cu Cu Cu Cu Cu Cu Cu Cu Cu Cu Cu Cu Cu Cu Cu Al", "lowest_form_A": [[2.63, 9.51, 0.02], [-1.21, 6.23, 0.03], [-1.62, 8.68, 0.04], [0.7, 7.83, 0.04], [3.05, 7.07, 0.09], [0.29, 10.39, 0.09], [4.54, 11.11, 0.11], [2.14, 7.75, 24.89], [0.64, 11.78, 24.91], [4.57, 8.46, 24.91], [4.97, 11.02, 24.96], [2.66, 10.17, 24.96], [3.07, 12.63, 24.96], [0.22, 9.35, 24.98], [5.98, 3.72, 0.02], [2.14, 0.43, 0.03], [1.72, 2.89, 0.04], [4.04, 2.04, 0.04], [6.39, 1.28, 0.09], [3.64, 4.6, 0.09], [7.89, 5.32, 0.11], [5.48, 1.95, 24.89], [3.98, 5.99, 24.91], [7.92, 2.67, 24.91], [8.32, 5.23, 24.96], [6.0, 4.37, 24.96], [6.42, 6.84, 24.96], [3.56, 3.55, 24.98], [9.32, 9.51, 0.02], [5.48, 6.23, 0.03], [5.07, 8.68, 0.04], [7.38, 7.83, 0.04], [9.74, 7.07, 0.09], [6.98, 10.39, 0.09], [11.24, 11.11, 0.11], [8.83, 7.75, 24.89], [7.33, 11.78, 24.91], [11.26, 8.46, 24.91], [11.66, 11.02, 24.96], [9.34, 10.17, 24.96], [9.76, 12.63, 24.96], [6.91, 9.35, 24.98], [1.2, 9.21, 2.11], [3.59, 8.41, 2.12], [3.09, 10.87, 2.12], [-0.71, 7.56, 2.12], [-2.63, 5.92, 2.13], [1.67, 6.73, 2.14], [5.51, 10.04, 2.14], [1.67, 10.58, 4.19], [2.15, 8.1, 4.19], [-2.15, 7.27, 4.19], [4.06, 9.75, 4.19], [0.24, 6.44, 4.19], [-0.23, 8.92, 4.19], [5.98, 11.4, 4.2], [2.15, 11.93, 6.26], [2.63, 9.45, 6.26], [3.11, 6.97, 6.25], [-1.68, 8.62, 6.25], [0.24, 10.28, 6.26], [0.72, 7.8, 6.26], [4.54, 11.1, 6.26], [0.72, 11.63, 8.33], [3.1, 10.81, 8.33], [3.58, 8.33, 8.31], [5.5, 9.97, 8.32], [-0.72, 7.49, 8.32], [1.19, 9.15, 8.33], [1.68, 6.67, 8.32], [-2.17, 7.2, 10.36], [1.68, 10.52, 10.41], [5.97, 11.32, 10.38], [4.06, 9.69, 10.37], [3.57, 12.16, 10.43], [-0.25, 8.84, 10.39], [2.14, 8.03, 10.39], [3.07, 6.84, 12.43], [0.29, 10.16, 12.43], [2.67, 9.4, 12.43], [-1.74, 8.57, 12.46], [4.54, 11.06, 12.46], [0.7, 7.75, 12.46], [3.99, 9.98, 14.57], [1.61, 9.2, 14.57], [4.53, 12.44, 14.6], [-0.68, 8.31, 14.59], [-0.25, 10.9, 14.61], [3.61, 7.56, 14.62], [-1.19, 9.7, 16.64], [3.08, 8.88, 16.66], [3.56, 11.35, 16.64], [0.72, 8.04, 16.66], [5.96, 12.19, 16.67], [-1.68, 7.22, 16.69], [1.19, 10.54, 16.64], [4.52, 8.57, 18.74], [5.0, 11.06, 18.73], [2.14, 7.74, 18.74], [2.61, 10.23, 18.72], [3.09, 12.7, 18.73], [0.23, 9.4, 18.73], [0.7, 11.88, 18.73], [3.56, 7.45, 20.8], [4.05, 9.94, 20.8], [4.52, 12.42, 20.8], [1.66, 9.1, 20.8], [2.13, 11.58, 20.8], [-0.73, 8.28, 20.81], [-0.25, 10.76, 20.8], [3.1, 8.82, 22.86], [5.95, 12.12, 22.86], [1.65, 12.93, 22.86], [3.56, 11.29, 22.87], [0.68, 7.98, 22.88], [1.18, 10.45, 22.88], [-1.2, 9.64, 22.88], [4.55, 3.42, 2.11], [6.94, 2.61, 2.12], [6.44, 5.08, 2.12], [2.63, 1.77, 2.12], [0.72, 0.13, 2.14], [5.01, 0.94, 2.14], [8.86, 4.25, 2.14], [5.02, 4.78, 4.18], [5.5, 2.3, 4.19], [1.2, 1.48, 4.19], [7.41, 3.96, 4.19], [3.58, 0.64, 4.19], [3.11, 3.12, 4.19], [9.32, 5.61, 4.2], [5.49, 6.14, 6.25], [5.97, 3.66, 6.25], [6.45, 1.17, 6.26], [1.67, 2.83, 6.26], [3.58, 4.48, 6.25], [4.06, 2.0, 6.26], [7.88, 5.31, 6.25], [4.06, 5.84, 8.31], [6.45, 5.02, 8.31], [6.91, 2.53, 8.32], [8.83, 4.18, 8.32], [2.62, 1.7, 8.34], [4.53, 3.36, 8.32], [5.01, 0.87, 8.34], [1.2, 1.39, 10.41], [5.02, 4.72, 10.37], [9.32, 5.52, 10.38], [7.4, 3.9, 10.38], [6.94, 6.38, 10.37], [3.09, 3.05, 10.39], [5.47, 2.23, 10.41], [5.49, 6.12, 12.37], [6.4, 1.06, 12.44], [3.62, 4.36, 12.43], [6.0, 3.61, 12.46], [1.62, 2.71, 12.48], [7.89, 5.27, 12.46], [4.0, 1.94, 12.49], [7.39, 4.16, 14.58], [4.96, 3.35, 14.6], [7.89, 6.65, 14.6], [2.66, 2.52, 14.63], [3.06, 5.08, 14.62], [6.97, 1.75, 14.62], [5.48, 5.8, 14.69], [2.13, 3.89, 16.66], [6.44, 3.08, 16.67], [6.93, 5.54, 16.68], [4.05, 2.24, 16.68], [9.31, 6.4, 16.68], [1.67, 1.4, 16.65], [4.51, 4.72, 16.69], [7.88, 2.79, 18.73], [8.35, 5.26, 18.74], [5.49, 1.95, 18.74], [5.96, 4.43, 18.74], [6.44, 6.91, 18.74], [3.57, 3.6, 18.75], [4.05, 6.09, 18.75], [6.92, 1.66, 20.8], [7.39, 4.14, 20.81], [7.86, 6.62, 20.81], [5.0, 3.31, 20.81], [5.48, 5.79, 20.81], [2.61, 2.48, 20.8], [3.09, 4.96, 20.82], [6.45, 3.02, 22.86], [9.29, 6.33, 22.86], [5.0, 7.14, 22.87], [6.91, 5.5, 22.88], [4.03, 2.19, 22.88], [4.53, 4.65, 22.88], [2.14, 3.85, 22.89], [7.9, 9.21, 2.11], [10.28, 8.4, 2.12], [9.78, 10.87, 2.12], [5.98, 7.56, 2.12], [4.06, 5.92, 2.13], [8.36, 6.73, 2.14], [12.2, 10.04, 2.14], [8.36, 10.57, 4.19], [8.85, 8.09, 4.19], [4.54, 7.27, 4.19], [10.76, 9.75, 4.19], [6.93, 6.43, 4.19], [6.46, 8.92, 4.19], [12.66, 11.4, 4.19], [8.84, 11.93, 6.25], [9.32, 9.45, 6.26], [9.8, 6.97, 6.26], [5.02, 8.62, 6.25], [6.93, 10.27, 6.25], [7.41, 7.79, 6.25], [11.23, 11.11, 6.26], [7.4, 11.63, 8.32], [9.8, 10.8, 8.32], [10.27, 8.32, 8.33], [12.18, 9.98, 8.32], [5.97, 7.5, 8.31], [7.89, 9.14, 8.32], [8.36, 6.67, 8.32], [4.52, 7.21, 10.36], [8.37, 10.5, 10.37], [12.66, 11.33, 10.38], [10.76, 9.68, 10.4], [10.29, 12.16, 10.38], [6.45, 8.84, 10.38], [8.85, 8.02, 10.41], [8.84, 11.92, 12.37], [9.8, 6.81, 12.44], [6.98, 10.17, 12.43], [9.36, 9.4, 12.46], [4.97, 8.57, 12.45], [11.25, 11.05, 12.47], [7.4, 7.76, 12.48], [10.73, 9.96, 14.59], [8.29, 9.14, 14.6], [11.24, 12.46, 14.59], [5.99, 8.3, 14.6], [6.39, 10.86, 14.62], [10.32, 7.55, 14.63], [8.82, 11.59, 14.69], [5.46, 9.69, 16.65], [9.77, 8.88, 16.67], [10.28, 11.35, 16.68], [7.39, 8.03, 16.68], [12.66, 12.18, 16.68], [5.0, 7.21, 16.69], [7.85, 10.51, 16.69], [11.21, 8.57, 18.73], [11.7, 11.05, 18.74], [8.82, 7.75, 18.74], [9.3, 10.23, 18.74], [9.79, 12.71, 18.74], [6.9, 9.4, 18.74], [7.39, 11.88, 18.74], [10.26, 7.44, 20.8], [10.74, 9.93, 20.8], [11.21, 12.41, 20.81], [8.34, 9.1, 20.81], [8.82, 11.58, 20.8], [5.95, 8.28, 20.81], [6.43, 10.76, 20.8], [9.79, 8.81, 22.86], [12.64, 12.12, 22.86], [8.34, 12.93, 22.86], [10.25, 11.29, 22.87], [7.37, 7.98, 22.88], [7.87, 10.45, 22.88], [5.48, 9.64, 22.88], [2.14, 11.76, 13.5]], "top_of_the_easiest_route_A": [[2.63, 9.51, 0.02], [-1.21, 6.23, 0.03], [-1.62, 8.68, 0.04], [0.7, 7.83, 0.04], [3.05, 7.07, 0.09], [0.29, 10.39, 0.09], [4.54, 11.11, 0.11], [2.14, 7.75, 24.89], [0.64, 11.78, 24.91], [4.57, 8.46, 24.91], [4.97, 11.02, 24.96], [2.66, 10.17, 24.96], [3.07, 12.63, 24.96], [0.22, 9.35, 24.98], [5.98, 3.72, 0.02], [2.14, 0.43, 0.03], [1.72, 2.89, 0.04], [4.04, 2.04, 0.04], [6.39, 1.28, 0.09], [3.64, 4.6, 0.09], [7.89, 5.32, 0.11], [5.48, 1.95, 24.89], [3.98, 5.99, 24.91], [7.92, 2.67, 24.91], [8.32, 5.23, 24.96], [6.0, 4.37, 24.96], [6.42, 6.84, 24.96], [3.56, 3.55, 24.98], [9.32, 9.51, 0.02], [5.48, 6.23, 0.03], [5.07, 8.68, 0.04], [7.38, 7.83, 0.04], [9.74, 7.07, 0.09], [6.98, 10.39, 0.09], [11.24, 11.11, 0.11], [8.83, 7.75, 24.89], [7.33, 11.78, 24.91], [11.26, 8.46, 24.91], [11.66, 11.02, 24.96], [9.34, 10.17, 24.96], [9.76, 12.63, 24.96], [6.91, 9.35, 24.98], [1.18, 9.17, 2.11], [3.57, 8.37, 2.12], [3.07, 10.83, 2.12], [-0.74, 7.52, 2.12], [-2.65, 5.88, 2.14], [1.65, 6.69, 2.13], [5.49, 10.0, 2.14], [1.63, 10.5, 4.18], [2.11, 8.02, 4.18], [-2.19, 7.19, 4.19], [4.02, 9.68, 4.19], [0.2, 6.36, 4.18], [-0.28, 8.84, 4.19], [5.93, 11.33, 4.2], [2.09, 11.82, 6.25], [2.56, 9.34, 6.25], [3.04, 6.86, 6.26], [-1.74, 8.51, 6.25], [0.18, 10.16, 6.25], [0.65, 7.68, 6.25], [4.48, 10.99, 6.26], [0.63, 11.48, 8.31], [3.02, 10.65, 8.32], [3.49, 8.18, 8.32], [5.41, 9.83, 8.33], [-0.82, 7.34, 8.32], [1.1, 8.99, 8.3], [1.58, 6.51, 8.31], [-2.3, 7.02, 10.4], [1.57, 10.3, 10.35], [5.86, 11.14, 10.42], [3.97, 9.52, 10.4], [3.49, 11.96, 10.39], [-0.36, 8.67, 10.37], [2.03, 7.82, 10.36], [2.03, 11.57, 12.39], [2.98, 6.66, 12.47], [0.14, 9.96, 12.45], [2.55, 9.11, 12.38], [-1.82, 8.37, 12.46], [4.29, 10.46, 13.54], [0.54, 7.53, 12.44], [1.78, 9.42, 14.59], [-0.55, 8.53, 14.56], [-0.12, 11.03, 14.6], [3.7, 7.83, 14.54], [2.34, 11.85, 14.68], [-1.09, 9.85, 16.65], [3.2, 9.05, 16.64], [3.7, 11.49, 16.69], [0.83, 8.2, 16.64], [6.1, 12.34, 16.71], [-1.56, 7.38, 16.68], [1.29, 10.69, 16.68], [4.61, 8.71, 18.72], [5.1, 11.17, 18.74], [2.22, 7.87, 18.73], [2.7, 10.35, 18.74], [3.17, 12.83, 18.75], [0.3, 9.52, 18.73], [0.78, 12.01, 18.74], [3.62, 7.54, 20.79], [4.11, 10.02, 20.8], [4.58, 12.5, 20.81], [1.71, 9.18, 20.8], [2.19, 11.66, 20.8], [-0.68, 8.36, 20.81], [-0.2, 10.84, 20.81], [3.13, 8.86, 22.86], [5.98, 12.16, 22.86], [1.68, 12.97, 22.86], [3.59, 11.33, 22.88], [0.71, 8.03, 22.88], [1.21, 10.49, 22.88], [-1.18, 9.69, 22.89], [4.53, 3.38, 2.11], [6.92, 2.57, 2.12], [6.42, 5.04, 2.11], [2.61, 1.73, 2.12], [0.7, 0.09, 2.14], [4.99, 0.9, 2.13], [8.84, 4.21, 2.13], [4.97, 4.7, 4.18], [5.46, 2.22, 4.19], [1.16, 1.4, 4.19], [7.37, 3.88, 4.19], [3.54, 0.56, 4.19], [3.07, 3.05, 4.19], [9.28, 5.53, 4.19], [5.43, 6.03, 6.24], [5.91, 3.54, 6.25], [6.39, 1.06, 6.26], [1.61, 2.72, 6.26], [3.52, 4.37, 6.25], [4.0, 1.88, 6.25], [7.82, 5.2, 6.25], [3.97, 5.69, 8.31], [6.36, 4.87, 8.31], [6.84, 2.39, 8.32], [8.75, 4.04, 8.32], [2.54, 1.55, 8.32], [4.45, 3.2, 8.31], [4.93, 0.72, 8.33], [1.1, 1.22, 10.4], [4.91, 4.51, 10.36], [9.23, 5.36, 10.38], [7.3, 3.72, 10.38], [6.82, 6.2, 10.36], [3.0, 2.86, 10.39], [5.37, 2.03, 10.41], [5.36, 5.81, 12.36], [6.22, 0.82, 12.51], [3.49, 4.15, 12.47], [5.91, 3.34, 12.44], [1.53, 2.56, 12.47], [7.79, 5.11, 12.42], [3.86, 1.67, 12.47], [7.49, 4.31, 14.62], [5.08, 3.61, 14.64], [8.02, 6.8, 14.59], [2.77, 2.74, 14.58], [3.23, 5.27, 14.59], [7.09, 1.91, 14.58], [5.64, 6.1, 14.67], [2.26, 4.07, 16.66], [6.54, 3.22, 16.68], [7.03, 5.7, 16.68], [4.15, 2.41, 16.7], [9.41, 6.54, 16.67], [1.76, 1.59, 16.68], [4.63, 4.9, 16.7], [7.95, 2.9, 18.74], [8.43, 5.38, 18.74], [5.57, 2.07, 18.76], [6.04, 4.55, 18.75], [6.52, 7.04, 18.73], [3.66, 3.73, 18.76], [4.14, 6.22, 18.74], [6.97, 1.74, 20.81], [7.45, 4.22, 20.81], [7.92, 6.7, 20.8], [5.06, 3.39, 20.82], [5.54, 5.87, 20.81], [2.66, 2.57, 20.82], [3.15, 5.05, 20.82], [6.48, 3.06, 22.87], [9.32, 6.37, 22.86], [5.03, 7.18, 22.86], [6.94, 5.54, 22.88], [4.06, 2.23, 22.88], [4.56, 4.7, 22.89], [2.17, 3.89, 22.89], [7.87, 9.17, 2.11], [10.26, 8.36, 2.12], [9.76, 10.83, 2.11], [5.96, 7.52, 2.12], [4.04, 5.88, 2.13], [8.34, 6.69, 2.13], [12.18, 10.0, 2.13], [8.32, 10.5, 4.18], [8.8, 8.02, 4.18], [4.5, 7.2, 4.19], [10.71, 9.67, 4.18], [6.89, 6.36, 4.18], [6.42, 8.84, 4.19], [12.62, 11.33, 4.19], [8.77, 11.82, 6.25], [9.26, 9.33, 6.25], [9.73, 6.86, 6.25], [4.95, 8.51, 6.26], [6.86, 10.16, 6.26], [7.34, 7.68, 6.25], [11.17, 10.99, 6.25], [7.32, 11.48, 8.32], [9.71, 10.65, 8.31], [10.19, 8.17, 8.32], [12.1, 9.83, 8.32], [5.88, 7.35, 8.3], [7.8, 8.99, 8.31], [8.28, 6.52, 8.32], [4.42, 7.02, 10.36], [8.24, 10.31, 10.37], [12.57, 11.15, 10.39], [10.66, 9.51, 10.38], [10.15, 11.98, 10.37], [6.34, 8.67, 10.37], [8.75, 7.84, 10.39], [8.63, 11.64, 12.39], [9.67, 6.68, 12.48], [6.78, 9.96, 12.47], [9.27, 9.19, 12.43], [4.9, 8.3, 12.41], [11.12, 10.91, 12.43], [7.26, 7.56, 12.44], [10.84, 10.1, 14.63], [8.41, 9.34, 14.63], [11.4, 12.63, 14.58], [6.07, 8.57, 14.54], [6.61, 11.04, 14.62], [10.38, 7.7, 14.59], [9.04, 11.84, 14.68], [5.58, 9.87, 16.62], [9.88, 9.02, 16.68], [10.41, 11.5, 16.69], [7.48, 8.18, 16.64], [12.78, 12.37, 16.66], [5.1, 7.41, 16.66], [8.0, 10.68, 16.69], [11.3, 8.7, 18.74], [11.8, 11.18, 18.74], [8.9, 7.87, 18.73], [9.4, 10.35, 18.75], [9.88, 12.84, 18.74], [7.0, 9.52, 18.72], [7.49, 12.0, 18.76], [10.31, 7.53, 20.8], [10.8, 10.02, 20.81], [11.27, 12.5, 20.8], [8.4, 9.18, 20.8], [8.89, 11.66, 20.81], [6.01, 8.36, 20.8], [6.5, 10.84, 20.81], [9.82, 8.86, 22.86], [12.67, 12.17, 22.86], [8.37, 12.97, 22.87], [10.29, 11.34, 22.88], [7.4, 8.03, 22.87], [7.9, 10.49, 22.88], [5.51, 9.69, 22.89], [4.72, 12.66, 14.66]]}, "notes_on_the_results": {"doubts": ["For Al in place of Cu, with one Cu vacancy, at the boundary: at its highest point along [3-2-1] the two sides have sheared by 0.6 Å, which one defect couldn't do to a wide boundary, so that barrier may depend on the cell's width."]}, "run_times": ["search for forms and paths on the learned potential PET-MAD, 25 runs (107 to 273 atoms): 2 to 5,005 s each on 8 vCPUs (AMD EPYC, Intel Xeon).", "search for forms and paths on the learned potential PET-MAD, 2 runs (272 to 274 atoms): 7,189 to 26,327 s each on 16 vCPUs (AMD EPYC).", "r²SCAN relaxations of forms, paths and saddles in the DFT code, 110 runs (272 to 273 atoms): 99 to 2,984 s each on 32 vCPUs (AMD EPYC, AMD EPYC 9755, Intel Xeon, Intel Xeon 6975P-C).", "r²SCAN single point, with a search for lower electronic states, in the DFT code, 2 runs (273 atoms): 1,098 to 1,506 s each on 32 vCPUs (AMD EPYC).", "r²SCAN single point, with a search for lower electronic states, in the DFT code, 18 runs (107 to 273 atoms): 43 to 99 s each on one H100.", "PBEsol stresses of the perfect crystal, for its lattice, in the DFT code (1 atoms): 4 s on 16 vCPUs (AMD EPYC).", "PBEsol single point, with a search for lower electronic states, in the DFT code, 8 runs (272 to 273 atoms): 45 to 55 s each on one H100.", "RPBE stresses of the perfect crystal, for its lattice, in the DFT code (1 atoms): 5 s on 16 vCPUs (AMD EPYC).", "RPBE single point, with a search for lower electronic states, in the DFT code, 8 runs (272 to 273 atoms): 48 to 54 s each on one H100.", "PBEsol single point, with a search for lower electronic states, in the DFT code (273 atoms): 669 s on 32 vCPUs (AMD EPYC).", "RPBE single point, with a search for lower electronic states, in the DFT code (273 atoms): 787 s on 32 vCPUs (AMD EPYC).", "r²SCAN relaxations of forms, paths and saddles in the DFT code, 8 runs (107 to 108 atoms): 97 to 443 s each on 8 vCPUs (AMD EPYC).", "r²SCAN single point, with a search for lower electronic states, in the DFT code, 4 runs (107 to 108 atoms): 30 to 36 s each on one H200.", "PBEsol single point, with a search for lower electronic states, in the DFT code, 5 runs (107 to 108 atoms): 311 to 351 s each on 8 vCPUs (AMD EPYC).", "RPBE single point, with a search for lower electronic states, in the DFT code, 5 runs (107 to 108 atoms): 339 to 349 s each on 8 vCPUs (AMD EPYC).", "r²SCAN single point, with a search for lower electronic states, in the DFT code (108 atoms): 371 s on 16 vCPUs (AMD EPYC)."]}